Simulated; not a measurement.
{"subject": "Segregation of Mg to the Σ7 (321)[-111] symmetric tilt boundary of Mo (bcc)", "series": ["Guests at the Σ7 (321)[-111] symmetric tilt boundary of Mo (bcc), in which the guest changes", "Mg at the grain boundaries of Mo (bcc), in which the boundary changes", "Mg at the Σ7 (321)[-111] symmetric tilt boundary of bcc metals, in which the host changes"], "method": "Plane-wave PAW r²SCAN, at a cutoff of 450 eV, with no spin–orbit coupling, zero-point energy or entropy. The periodic cell has 150 sites and one guest for every 0.93 nm² of the boundary, 9.3 Å from its images. Its size is fixed, and its second boundary, whose atoms are held, is 12.9 Å away. The learned potential PET-MAD proposed forms at the boundary from 24 starts. r²SCAN relaxed 6 of those forms, mostly the likeliest to be lowest. The perfect crystal, in a cell of 128 sites, was searched likewise. The starts had the guest both on sites and in holes, and an atom that it replaces goes to the perfect crystal. A guest beside a vacancy wasn't tried, and a large one may lie lower there. Relaxations ran to 0.015 eV/Å, looser than the program's default, on 4 k-points with a Gaussian smearing of 0.25 eV. Each energy is a single point on 26 k-points, at a smearing of 0.15 eV, with a search for lower electronic states, extrapolated to no smearing. In those the program solves a few k-points and interpolates to the rest, which isn't its default, and the search's trials take a coarser mesh. The other cells' meshes are about as dense. The other methods are such single points on r²SCAN's lowest structures, scaled to their own volume of Mo: PBEsol (300 eV, lengths × 0.9932) and RPBE (300 eV, lengths × 1.008). Neighbours are an element's atoms up to 1.25 times as far as its nearest. A segregation energy is a form's energy less that of the guest's lowest form in the perfect crystal, so a negative one means that the boundary binds it. Whether the guest would dissolve or precipitate isn't tested.", "known_errors": "In our tests on 14 cases in metals, twice the area moved the lowest segregation energy by 0.04 eV on average (6% of the mean size, and at most 0.20 eV), and the change in the work of separation by 0.05 eV on average (5% of the mean size, and at most 0.39 eV). Harder searches on other potentials found a form over 0.05 eV lower, in the bulk or at the boundary, in none of 40 random cases, and on the faces in 1 of 40.", "lab_check": "This sort missed its lab check, of segregation energies in metals. Differences between guests' enthalpies in one metal were off by 0.43 eV, or 139% of their measured size. The median of three of our higher-energy boundaries stood for a polycrystal. Ours is the lowest site's energy at 0 K, while a measurement is made hot, and averages over many sites.", "clean_boundary": {"method": "r²SCAN", "crystal": "bcc", "sigma": 7, "disorientation_deg": 38.21, "energy_J_m2": 1.988, "excess_volume_A": 0.24, "work_of_separation_J_m2": 4.53, "roomiest_hole_radius_A": 2.08, "roomiest_hole_radius_in_the_bulk_A": 1.76, "repeat_in_coincidence_cells": 1, "found_by": "A search of 2,444 trials on interatomic potentials, ranked by the learned PET-MAD, varied the grains' slide, the boundary's number of atoms and its repeat, at the crystal's composition. r²SCAN relaxed the lowest candidates, and this is the lowest of those that ended soundly, or the simplest that ties with it."}, "in_the_perfect_crystal": [{"form": "in place of Mo", "r²SCAN": {"site_without_the_guest": {"neighbours": "14 Mo at a mean 2.91 Å", "Voronoi_volume_A3": 15.6}, "guest_to_neighbours_A": {"Mo": [2.78, 2.78, 2.78, 2.78, 2.78, 2.78, 2.78, 2.78, 3.12, 3.12, 3.12, 3.12, 3.12, 3.12]}, "guest_Voronoi_volume_A3": 16.1, "largest_move_of_the_host_A": 0.05, "guest_Bader_charge_e": 1.56}}], "at_the_boundary": [{"form": "in place of Mo, 0.9 Å from the plane (the roomiest site)", "such_places_per_nm2": 5.38, "r²SCAN": {"site_without_the_guest": {"neighbours": "12 Mo at a mean 2.96 Å", "Voronoi_volume_A3": 18.0}, "guest_to_neighbours_A": {"Mo": [2.79, 2.84, 2.85, 2.89, 2.9, 3.06, 3.07, 3.13, 3.17, 3.22, 3.22, 3.41, 3.44]}, "guest_Voronoi_volume_A3": 19.4, "largest_move_of_the_host_A": 0.21, "guest_Bader_charge_e": 1.56, "segregation_energy_eV": -0.5}}, {"form": "in place of Mo, 0.8 Å from the plane", "such_places_per_nm2": 5.38, "r²SCAN": {"site_without_the_guest": {"neighbours": "13 Mo at a mean 2.92 Å", "Voronoi_volume_A3": 16.4}, "guest_to_neighbours_A": {"Mo": [2.75, 2.8, 2.8, 2.84, 2.84, 2.85, 2.86, 2.88, 3.11, 3.11, 3.12, 3.16, 3.3]}, "guest_Voronoi_volume_A3": 17.3, "largest_move_of_the_host_A": 0.13, "guest_Bader_charge_e": 1.54, "segregation_energy_eV": -0.24}}, {"form": "in place of Mo, 2.3 Å from the plane", "such_places_per_nm2": 5.38, "r²SCAN": {"site_without_the_guest": {"neighbours": "12 Mo at a mean 2.91 Å", "Voronoi_volume_A3": 17.1}, "guest_to_neighbours_A": {"Mo": [2.72, 2.75, 2.79, 2.82, 2.84, 2.94, 2.97, 3.0, 3.04, 3.18, 3.29, 3.32, 3.35]}, "guest_Voronoi_volume_A3": 18.1, "largest_move_of_the_host_A": 0.13, "guest_Bader_charge_e": 1.55, "segregation_energy_eV": -0.13}}, {"form": "in place of Mo, 0.5 Å from the plane (the tightest site)", "such_places_per_nm2": 5.38, "r²SCAN": {"site_without_the_guest": {"neighbours": "11 Mo at a mean 2.80 Å", "Voronoi_volume_A3": 15.5}, "guest_to_neighbours_A": {"Mo": [2.58, 2.62, 2.71, 2.76, 2.77, 2.78, 2.82, 2.89, 2.98, 3.04, 3.06, 3.18]}, "guest_Voronoi_volume_A3": 16.0, "largest_move_of_the_host_A": 0.09, "guest_Bader_charge_e": 1.53, "segregation_energy_eV": -0.12}}, {"form": "in place of Mo, 2.0 Å from the plane", "such_places_per_nm2": 5.38, "r²SCAN": {"site_without_the_guest": {"neighbours": "13 Mo at a mean 2.88 Å", "Voronoi_volume_A3": 15.7}, "guest_to_neighbours_A": {"Mo": [2.69, 2.75, 2.77, 2.78, 2.79, 2.81, 2.84, 2.84, 3.0, 3.05, 3.1, 3.11, 3.24]}, "guest_Voronoi_volume_A3": 16.4, "largest_move_of_the_host_A": 0.19, "guest_Bader_charge_e": 1.55, "segregation_energy_eV": -0.09}}, {"form": "in place of Mo, 1.8 Å from the plane", "such_places_per_nm2": 5.38, "r²SCAN": {"site_without_the_guest": {"neighbours": "11 Mo at a mean 2.80 Å", "Voronoi_volume_A3": 15.7}, "guest_to_neighbours_A": {"Mo": [2.6, 2.62, 2.73, 2.73, 2.76, 2.79, 2.8, 2.85, 2.98, 3.03, 3.04]}, "guest_Voronoi_volume_A3": 16.1, "largest_move_of_the_host_A": 0.08, "guest_Bader_charge_e": 1.53, "segregation_energy_eV": -0.06}}], "lowest_form": {"segregation_energy_eV": {"r²SCAN": -0.5, "PBEsol": -0.48, "RPBE": -0.51}, "agreement": "The methods agree on the sign. In r²SCAN, PBEsol and RPBE the boundary binds the guest. They span 0.03 eV, or 6% of the largest."}, "cohesion": {"method": "The cell is parted at the weakest cut that was found for the clean boundary (others may be as weak) by 13 Å of vacuum, with a dipole correction, and relaxed. The change in the work of separation is the guest's energy on the faces less that in its lowest form at the boundary (Rice and Wang's measure), so a positive one strengthens it and a negative one embrittles it. This is ideal brittle parting, with no plasticity, and it matters only as far as the guest gathers there. r²SCAN relaxed 3 of the potential's forms on the faces.", "lab_check": "This sort passed its lab check, of the sign of a guest's effect on cohesion in metals. Most of those measurements are loose, and the size of the change is unchecked.", "with_the_guest_in_its_lowest_form_on_or_just_under_either_face": {"form": "added, 1.1 Å beyond the outermost plane of a face", "r²SCAN": {"guest_to_neighbours_A": {"Mo": [2.8, 2.85, 2.89, 3.16, 3.2, 3.23]}, "largest_move_of_the_host_A": 0.07, "guest_Bader_charge_e": 1.23, "change_in_work_function_eV": -0.23, "segregation_energy_eV": -1.8}, "change_in_work_of_separation_eV_per_guest": {"r²SCAN": -1.29, "PBEsol": -1.4, "RPBE": -1.13}, "at_this_coverage": {"r²SCAN": {"J_m2": -0.22, "percent_of_the_clean_work": -4.9}}, "agreement": "The methods agree on the sign. In r²SCAN, PBEsol and RPBE it lowers the work of separation of the boundary. They span 0.27 eV, or 19% of the largest."}, "with_the_guest_left_where_that_cut_finds_it": {"form": "in place of Mo, 0.3 Å beneath the outermost plane of a face", "r²SCAN": {"site_without_the_guest": {"neighbours": "10 Mo at a mean 2.85 Å"}, "guest_off_that_site_A": 0.48, "guest_to_neighbours_A": {"Mo": [2.82, 2.86, 2.87, 2.88, 3.03, 3.06, 3.1, 3.12, 3.35, 3.42]}, "largest_move_of_the_host_A": 0.16, "guest_Bader_charge_e": 1.44, "change_in_work_function_eV": -0.05, "segregation_energy_eV": -1.16}, "change_in_work_of_separation_eV_per_guest": {"r²SCAN": -0.65, "PBEsol": -0.72, "RPBE": -0.58}, "at_this_coverage": {"r²SCAN": {"J_m2": -0.11, "percent_of_the_clean_work": -2.5}}, "agreement": "The methods agree on the sign. In r²SCAN, PBEsol and RPBE it lowers the work of this parting, which isn't the easiest. They span 0.14 eV, or 19% of the largest."}}, "structure": {"about": "The lowest form at the boundary, relaxed in r²SCAN, in Å, from the guest outwards. The boundary is normal to z.", "cell": [[7.276, 6.806, 0.0], [-6.367, 6.806, 0.0], [0.0, 0.0, 25.746]], "atoms": "Mg 0.00 0.00 0.00; Mo -0.94 2.62 -0.12; Mo 0.94 -2.21 -1.51; Mo -2.84 -0.02 0.20; Mo 2.88 -0.07 0.23; Mo 0.93 -2.39 1.36; Mo 1.79 2.47 -0.13; Mo 0.92 1.92 2.21; Mo -0.90 -0.47 2.96; Mo -1.79 -2.15 -1.48; Mo -0.90 -0.21 -3.08; Mo -1.79 -2.33 1.32; Mo 0.87 2.20 -2.46; Mo -1.80 1.92 2.21; Mo 1.83 -0.46 2.96; Mo 1.82 -0.21 -3.08; Mo -1.84 2.19 -2.44; Mo -0.03 -4.34 -0.14; Mo -3.66 2.49 -0.13; Mo 3.65 -2.13 -1.47; Mo 3.65 -2.37 1.37; Mo 0.02 4.45 1.37; Mo 3.66 1.92 2.21; Mo -3.63 -0.47 2.94; Mo -3.64 -0.21 -3.07; Mo 0.01 -2.60 -4.02; Mo 0.03 -2.91 3.84; Mo 3.60 2.20 -2.46; Mo 0.02 4.67 -1.46; Mo 0.03 1.45 4.69; Mo -2.75 -4.31 -0.14; Mo -0.01 1.76 -4.87; Mo -4.52 -2.15 -1.46; Mo -4.54 -2.39 1.35; Mo -0.95 -4.62 -2.46; Mo -4.54 1.93 2.21; Mo -5.41 -0.07 0.23; Mo -0.90 -4.89 2.20; Mo 4.56 -0.47 2.96; Mo 5.47 -0.05 0.20; Mo 4.54 -0.21 -3.07; Mo -2.73 -2.59 -4.01; Mo 2.74 -2.60 -4.02; Mo 1.79 -4.61 -2.45; Mo -2.70 -2.91 3.84; Mo -0.88 3.90 3.86; Mo 2.76 -2.91 3.86; Mo -2.71 1.46 4.68; Mo 2.76 1.45 4.68; Mo 0.93 -0.97 5.50; Mo 0.90 -0.65 -5.66; Mo 1.85 3.89 3.85; Mo -2.73 1.76 -4.86; Mo 2.72 1.76 -4.86; Mo -1.80 -0.97 5.49; Mo -0.91 4.22 -4.01; Mo -1.83 -0.65 -5.65; Mo 1.81 4.22 -4.00; Mo 3.65 -0.97 5.50; Mo 3.63 -0.65 -5.66; Mo -6.35 -0.46 2.95; Mo -6.36 -0.20 -3.06; Mo 0.90 -5.05 -4.87; Mo 0.93 -5.35 4.68; Mo -4.53 -0.97 5.50; Mo -1.83 -5.05 -4.87; Mo 0.93 3.39 6.36; Mo -0.89 -3.42 6.35; Mo -0.92 -3.08 -6.52; Mo -4.56 -0.65 -5.66; Mo -1.79 -5.35 4.68; Mo -0.89 0.95 7.22; Mo -1.80 3.39 6.36; Mo 1.81 -3.08 -6.52; Mo 1.84 -3.42 6.36; Mo 1.84 0.95 7.23; Mo -0.92 1.29 -7.38; Mo 0.90 3.73 -6.52; Mo 1.81 1.29 -7.38; Mo -1.83 3.73 -6.52; Mo 0.02 5.83 5.50; Mo -3.62 -3.42 6.36; Mo -3.65 -3.07 -6.52; Mo -3.62 0.95 7.22; Mo 0.01 -1.46 8.01; Mo -0.02 -1.12 -8.20; Mo -3.65 1.29 -7.38; Mo -0.01 6.15 -5.66; Mo -2.72 -1.46 8.01; Mo 2.74 -1.46 8.01; Mo 4.57 0.95 7.23; Mo 2.71 -1.12 -8.20; Mo -2.75 -1.12 -8.20; Mo 4.54 1.29 -7.38; Mo -0.01 -5.52 -7.38; Mo 0.02 -5.85 7.23; Mo 0.01 2.87 8.87; Mo -0.02 3.24 -9.03; Mo -0.90 5.35 8.01; Mo -2.72 2.87 8.87; Mo 2.74 2.87 8.87; Mo 0.92 -3.94 8.87; Mo 0.89 -3.56 -9.03; Mo -5.44 -1.46 8.01; Mo -1.81 -3.93 8.87; Mo -1.84 -3.56 -9.03; Mo 0.91 0.49 9.84; Mo 5.44 -1.12 -8.20; Mo -5.48 -1.12 -8.20; Mo 2.71 3.24 -9.03; Mo -2.75 3.24 -9.03; Mo 0.91 0.82 -9.93; Mo -1.82 0.49 9.84; Mo -1.82 0.81 -9.93; Mo 3.64 0.49 9.84; Mo -0.87 -1.93 10.40; Mo 3.64 0.82 -9.93; Mo 1.86 -1.93 10.40; Mo -0.92 -1.57 -10.67; Mo -4.55 0.49 9.84; Mo 1.81 -1.57 -10.67; Mo -4.55 0.82 -9.93; Mo -3.60 -1.93 10.40; Mo -3.65 -1.57 -10.67; Mo 0.95 4.88 10.40; Mo 4.59 -1.93 10.40; Mo -0.91 -5.99 -9.93; Mo 4.54 -1.57 -10.67; Mo -0.91 -6.32 9.84; Mo -0.94 2.46 11.43; Mo 1.79 2.46 11.43; Mo -0.92 2.75 -11.53; Mo 0.90 5.24 -10.67; Mo 1.81 2.75 -11.52; Mo -0.01 -4.06 -11.53; Mo -0.03 -4.35 11.43; Mo -3.67 2.46 11.43; Mo -3.65 2.75 -11.53; Mo -2.74 -4.06 -11.53; Mo 4.52 2.46 11.43; Mo -0.04 0.43 -12.62; Mo 2.69 0.43 -12.62; Mo 0.93 -2.09 12.71; Mo -2.77 0.43 -12.62; Mo -1.80 -2.09 12.71; Mo 3.66 -2.09 12.71; Mo 0.02 4.72 12.71; Mo -4.53 -2.09 12.71; Mo 5.41 0.43 -12.62; Mo -5.50 0.43 -12.62"}, "run_times": ["relaxations with the learned potential PET-MAD, which propose the guest's sites, 3 runs (128 to 150 atoms): 83 to 228 s each on 16 vCPUs (AMD EPYC).", "r²SCAN relaxation, 12 runs (128 to 150 atoms): 177 to 962 s each on 8 vCPUs (AMD EPYC, Intel Xeon).", "r²SCAN single point, with a search for lower electronic states, in the DFT code, 7 runs (128 to 150 atoms): 340 to 3,763 s each on 16 vCPUs (AMD EPYC, Intel Xeon).", "r²SCAN single point, with a search for lower electronic states, in the DFT code, 4 runs (128 to 151 atoms): 39 to 101 s each on one H100.", "PBEsol stresses of the perfect crystal, for its lattice, in the DFT code (1 atoms): 5 s on 16 vCPUs (AMD EPYC).", "PBEsol single point, with a search for lower electronic states, in the DFT code, 4 runs (128 to 151 atoms): 20 to 28 s each on one H100.", "PBEsol single point, with a search for lower electronic states, in the DFT code (128 atoms): 144 s on 16 vCPUs (AMD EPYC).", "RPBE stresses of the perfect crystal, for its lattice, in the DFT code (1 atoms): 4 s on 16 vCPUs (AMD EPYC).", "RPBE single point, with a search for lower electronic states, in the DFT code, 3 runs (128 to 150 atoms): 25 to 27 s each on one H200.", "RPBE single point, with a search for lower electronic states, in the DFT code (128 atoms): 100 s on 16 vCPUs (AMD EPYC).", "r²SCAN single point, with a search for lower electronic states, in the DFT code, 2 runs (150 atoms): 36 to 58 s each on one H200.", "PBEsol single point, with a search for lower electronic states, in the DFT code, 2 runs (150 atoms): 22 to 25 s each on one H200.", "RPBE single point, with a search for lower electronic states, in the DFT code, 3 runs (150 to 151 atoms): 20 to 37 s each on one H100.", "r²SCAN relaxation (150 atoms): 15 s on one H200.", "r²SCAN relaxation, 4 runs (150 to 151 atoms): 16 to 24 s each on one H100."]}